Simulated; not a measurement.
{"material": "P6₃/mcm Nb₅N₆(10-10) on I4₁/a SrMoO₄(001)", "family": "metals on semiconductors and insulators", "design": {"substrate": "SrMoO4", "film": "Nb5N6", "fit": 1}, "method": "One abrupt interface between two stoichiometric slabs in vacuum, at 0 K, with the film strained to the substrate. Indices are on the axes of each space group's standard setting. Each crystal was relaxed beforehand in r²SCAN+rVV10 in VASP. The learned potential PET-MAD ranked its faces and endings, and with D3 chose the arrangement, and but for magnetic metals and some other magnets set the film's thinning and inner displacements and each slab's far face, which DFT holds as they are. r²SCAN+rVV10 in our DFT code (PAW, 480 eV, dipole correction) relaxed up to 6 Å on each side of the interface, and the same atoms of each slab alone, for up to three pairs of endings. The values are those of the pair with the highest work of separation less the cost of its two cuts, which is the potential's less what the bare slabs gain in DFT. Band edges are those of the unstrained bulk crystals in HSE06, plus any spin–orbit shift from r²SCAN in VASP, lined up by the atoms' potentials in each slab's middle, and followed to the interface along any field there.", "check_against_measurements": {"summary": "The barriers were compared with published measurements on 249 pairs, whatever face was measured and with a pair's two barriers related by its measured gap, and were 0.45 eV off for electrons and 0.53 for holes (root mean square), with the largest misses on wide gaps. Their differences between two substrates under one metal beat predicting none, though for electrons only narrowly without the gaps of over 5 eV, but those between two metals on one substrate didn't: they were 0.44 eV off against 0.38, though 70% of those measured at 0.2 eV or more had the right sign. The works were compared with those of 62 pairs, mostly from liquid drops on ceramics or glass and then raised by 28% (the median by which the solid metals' calculated surface energies exceed their liquids' measured surface tensions), and were 0.76 J/m² too high on average, most of all on nitrides, SiC and diamond, and their differences were worse than predicting none (1.04 against 0.54 J/m²). The dipole is unchecked. Where two metals' barriers were calculated to differ by 0.65 eV or more, the measured difference was typically a third of that, so a ranking of metals is the calculation's, and may not hold in real contacts. The 25 electron barriers that were calculated at 0.6 eV or less, with 1.5 eV or more for holes, were 0.5 eV too low on average. About a fifth of the library was added after this comparison: most of its magnets, ordered alloys and semimetals, every crystal of over 24 atoms, and those with Pr, Nd or a noble gas. Eleven electron barriers with those metals, seven of them Cr's, were then 0.77 eV off, or 0.43 without Cr on BN, which was 2.2 eV too low. Three more were stopped unfinished.", "properties": {"electron barrier": {"bar": "missed, with an error in a change of substrate of 0.63 eV, against a bar of 0.40 and 1.31 for predicting no change", "least_change_taken_as_resolved": "0.65 eV"}, "hole barrier": {"bar": "missed, with an error in a change of substrate of 0.80 eV, against a bar of 0.40 and 1.71 for predicting no change", "least_change_taken_as_resolved": "0.8 eV"}}, "failed": {"a barrier's change between two metals on one substrate": "an error of 0.44 eV, against a bar of 0.40 and 0.38 for predicting no change", "work of separation": "an error in a change of 1.04 J/m², against a bar of 0.45 and 0.54 for predicting no change"}}, "known_limit": "Against measurements of liquid metals on crystals with a gap, this method's works of separation did worse than predicting no change. They are those of ideal, clean faces, and can be many times the measured ones, above all on diamond, SiC and nitrides. Our DFT code often warns that a k-mesh, which is shifted off Γ, lacks the crystal's symmetry. For 107 bulk crystals with that warning, the HSE06 gaps were within 0.1 eV of VASP's. Its effect on the slabs is untested.", "warnings": ["Nothing tests how far the two crystals would react in time, or whether this interface could be grown. Other faces, endings or oxygen contents can give very different values."], "substrate": {"formula": "SrMoO4", "space_group": "I4_1/a", "lattice_lengths_A": [5.392, 5.392, 11.893], "face": "(001)", "cells_in_the_ending": 1, "outer_planes_before_relaxing": "O₂, SrMo at 1.0 Å, O₂ at 2.0 Å, O₂ at 3.0 Å", "on_the_relaxed_bare_face": "each element's outermost atom lies at a depth of 0.0 Å for O, 1.0 Å for Sr and 1.0 Å for Mo", "hse06_gap_eV": 5.18, "r2scan_rvv10_gap_without_spin_orbit_coupling_eV": 4.1, "spin_orbit_coupling_included": true, "bare_ionisation_energy_eV": 8.21, "bare_electron_affinity_eV": 3.02}, "film": {"formula": "Nb5N6", "space_group": "P6_3/mcm", "lattice_lengths_A": [5.2, 5.2, 10.387], "face": "(10-10)", "cells_in_the_ending": 1, "outer_planes_before_relaxing": "Nb₄N₄, Nb₄N₄ at 1.5 Å", "on_the_relaxed_bare_face": "each element's outermost atom lies at a depth of 0.0 Å for N and 0.1 Å for Nb", "note": "The lattice lengths are the unstrained crystal's, and the bare levels the strained film's.", "bare_work_function_eV": 3.49}, "fit": "1 cell of Nb₅N₆(10-10) on 2 of SrMoO₄(001), with [1-210] along [100], in 58.1 Å² and 150 atoms; the film is strained by +3.8% and +3.7% in the plane and −2.1% along its normal", "values": {"electron_barrier_eV": 0.71, "hole_barrier_eV": 4.47, "work_of_separation_J_per_m2": 1.96, "shortest_distance_across_A": 1.95, "interface_dipole_eV": -0.25}, "standard_errors": {}, "definitions": {"electron_barrier_eV": "The substrate's conduction edge less the Fermi level.", "hole_barrier_eV": "The Fermi level less the substrate's valence edge.", "work_of_separation_J_per_m2": "The energy to part the interface into two relaxed slabs, with the film still strained.", "shortest_distance_across_A": "The shortest distance between an atom of the substrate and one of the film.", "interface_dipole_eV": "How far joining raises the film's levels against the substrate's, from where a common vacuum level puts them."}, "search": ["the learned potential PET-MAD, with D3's dispersion, relaxed 30 placings of 3 pairs of endings, and has a work of separation of 1.84 J/m² for this one", "SrMoO₄ ends, before relaxing and in one cell of its face, in O₂, SrMo at 1.0 Å, O₂ at 2.0 Å, O₂ at 3.0 Å", "Nb₅N₆ ends, before relaxing and in one cell of its face, in Nb₄N₄, Nb₄N₄ at 1.5 Å"], "other_endings": ["in the same DFT with Nb₅N₆ ending in Nb₂N₄, Nb₄N₄ at 1.5 Å, Nb₄N₄ at 3.0 Å, which ranks 0.46 J/m² behind: electron barrier 0.88 eV, hole barrier 4.30 eV, dipole +0.08 eV and work of separation 1.45 J/m², with a bare work function of 3.98 eV for Nb₅N₆ and Nb–O nearest across (its joined cell's furthest atom, of O, moved 1.12 Å)", "in the same DFT with Nb₅N₆ ending in NbN₂, Nb₄N₄ at 1.5 Å, Nb₄N₄ at 3.0 Å (the cut goes through a plane of Nb₂N₄, and leaves it partly filled, with NbN₂), which ranks 0.65 J/m² behind: electron barrier 0.80 eV, hole barrier 4.38 eV, dipole +0.07 eV and work of separation 1.18 J/m², with a bare work function of 3.89 eV for Nb₅N₆ and Nb–O nearest across (its joined cell's furthest atom, of O, moved 1.00 Å)"], "bonding": "shortest distance across 1.95 Å (Nb–O, the film's atom first); contacts within 1.17 times their covalent radii and 0.7 Å of both atoms' shortest: Nb–O 6.9 per nm² at 1.95–2.08 Å, N–Mo 1.7 per nm² at 2.11 Å, N–Sr 1.7 per nm² at 2.91 Å", "structure": {"cell_A": [[5.392, 0.0, 0.0], [0.0, 10.783, 0.0], [0.0, 0.0, 48.0]], "symbols": "O O Sr Mo O O O O Sr Mo O O O O Sr Mo O O O O Sr Mo O O O O Sr Mo O O O O Sr Mo O O O O Sr Mo O O O O Sr Mo O O O O Sr Mo O O O O Sr Mo O O O O Sr Mo O O O O Sr Mo O O O O Sr Mo O O O O Sr Mo O O Nb Nb N N N N Nb Nb Nb Nb N N N N N N N N Nb Nb Nb Nb Nb Nb N N N N Nb Nb Nb Nb N N N N N N N N Nb Nb Nb Nb Nb Nb N N N N Nb Nb Nb Nb N N N N N N N N Nb Nb Nb Nb", "substrate_atoms": 84, "positions_from_the_learned_potential_A": [[0.83, 4.21, 7.39], [4.55, 1.18, 7.39], [2.69, 2.7, 8.36], [5.39, 5.39, 8.38], [4.1, 4.54, 9.3], [1.29, 0.85, 9.3], [1.27, 3.49, 10.32], [4.12, 1.9, 10.32], [2.69, 5.39, 11.29], [5.39, 2.7, 11.28], [4.63, 3.95, 12.27], [0.76, 1.44, 12.27], [3.46, 1.42, 13.29], [1.93, 3.97, 13.29], [5.39, 5.39, 14.27], [2.7, 2.7, 14.27], [1.42, 1.93, 15.25], [3.97, 3.46, 15.25], [3.97, 0.76, 16.26], [1.42, 4.63, 16.26], [5.39, 2.7, 17.24], [2.7, 5.39, 17.24], [1.93, 1.27, 18.22], [3.46, 4.12, 18.22], [0.76, 4.12, 19.23], [4.63, 1.27, 19.23], [2.7, 2.7, 20.21], [5.39, 5.39, 20.21], [4.12, 4.63, 21.19], [1.27, 0.76, 21.19], [1.29, 3.52, 22.2], [4.07, 1.92, 22.26], [2.71, 5.4, 23.21], [0.01, 2.72, 23.12], [4.65, 3.95, 24.15], [0.8, 1.45, 24.07], [3.24, 1.45, 26.19], [1.92, 3.9, 25.59], [0.03, 0.16, 25.95], [2.45, 2.82, 26.92], [0.61, 2.22, 27.24], [3.74, 4.21, 27.38], [0.83, 9.61, 7.39], [4.55, 6.58, 7.39], [2.69, 8.09, 8.36], [5.39, 0.0, 8.38], [4.1, 9.93, 9.3], [1.29, 6.24, 9.3], [1.27, 8.88, 10.32], [4.12, 7.3, 10.32], [2.69, 0.0, 11.29], [5.39, 8.09, 11.28], [4.63, 9.35, 12.27], [0.76, 6.83, 12.27], [3.46, 6.82, 13.29], [1.93, 9.36, 13.29], [5.39, 10.78, 14.27], [2.7, 8.09, 14.27], [1.42, 7.33, 15.25], [3.97, 8.85, 15.25], [3.97, 6.15, 16.26], [1.42, 10.02, 16.26], [5.39, 8.09, 17.24], [2.7, 10.78, 17.24], [1.93, 6.66, 18.22], [3.46, 9.51, 18.22], [0.76, 9.51, 19.23], [4.63, 6.66, 19.23], [2.7, 8.09, 20.21], [5.39, 10.78, 20.21], [4.12, 10.02, 21.19], [1.27, 6.15, 21.19], [1.28, 8.85, 22.25], [4.09, 7.33, 22.28], [2.67, 10.73, 23.12], [5.39, 8.09, 23.21], [4.64, 9.42, 24.15], [0.82, 6.83, 24.15], [3.73, 6.97, 25.34], [1.91, 9.4, 25.6], [0.02, 5.34, 26.1], [2.91, 8.16, 26.38], [1.65, 6.84, 26.96], [4.23, 9.27, 27.16], [2.15, 6.77, 40.58], [0.77, 1.37, 40.59], [2.22, 0.03, 40.61], [0.7, 8.11, 40.6], [0.71, 5.42, 40.6], [2.22, 2.71, 40.61], [5.01, 6.76, 39.3], [3.3, 1.37, 39.3], [1.46, 4.07, 39.42], [1.46, 9.47, 39.42], [5.12, 0.02, 39.27], [3.19, 5.41, 39.26], [5.12, 2.72, 39.27], [3.19, 8.11, 39.26], [0.45, 8.1, 37.84], [2.46, 2.71, 37.84], [0.46, 5.42, 37.84], [2.46, 0.02, 37.84], [4.16, 4.06, 37.74], [4.16, 9.46, 37.74], [0.63, 1.37, 37.76], [2.29, 6.76, 37.76], [5.07, 6.76, 36.31], [3.25, 1.37, 36.31], [5.02, 0.02, 36.34], [3.29, 8.12, 36.34], [3.3, 5.41, 36.34], [5.02, 2.72, 36.34], [2.34, 6.76, 34.9], [0.58, 1.37, 34.9], [4.16, 4.07, 34.84], [4.15, 9.46, 34.84], [2.4, 0.01, 34.82], [0.53, 5.4, 34.82], [2.39, 2.73, 34.82], [0.52, 8.13, 34.82], [3.2, 8.13, 33.44], [5.11, 2.74, 33.44], [3.2, 5.4, 33.43], [5.11, 0.01, 33.44], [1.47, 4.06, 33.39], [1.46, 9.46, 33.44], [3.3, 1.37, 33.35], [5.01, 6.76, 33.36], [2.35, 6.78, 31.94], [0.57, 1.37, 31.94], [2.34, 0.03, 31.96], [0.58, 8.1, 31.97], [0.58, 5.43, 31.93], [2.35, 2.71, 31.93], [4.98, 6.77, 30.51], [3.34, 1.34, 30.48], [1.42, 4.07, 30.5], [1.41, 9.49, 30.53], [5.11, 0.03, 30.34], [3.13, 5.5, 30.29], [5.14, 2.67, 30.36], [3.14, 8.1, 30.39], [0.44, 8.2, 29.17], [2.48, 2.78, 29.04], [0.45, 5.35, 29.05], [2.41, 10.73, 29.05], [4.18, 4.13, 29.3], [4.05, 9.39, 29.13], [0.93, 1.33, 29.04], [1.96, 6.93, 28.91]], "relaxed_positions_A": [[0.83, 4.21, 7.39], [4.55, 1.18, 7.39], [2.69, 2.7, 8.36], [5.39, 5.39, 8.38], [4.1, 4.54, 9.3], [1.29, 0.85, 9.3], [1.27, 3.49, 10.32], [4.12, 1.9, 10.32], [2.69, 5.39, 11.29], [5.39, 2.7, 11.28], [4.63, 3.95, 12.27], [0.76, 1.44, 12.27], [3.46, 1.42, 13.29], [1.93, 3.97, 13.29], [5.39, 5.39, 14.27], [2.7, 2.7, 14.27], [1.42, 1.93, 15.25], [3.97, 3.46, 15.25], [3.97, 0.76, 16.26], [1.42, 4.63, 16.26], [5.39, 2.7, 17.24], [2.7, 5.39, 17.24], [1.93, 1.27, 18.22], [3.46, 4.12, 18.22], [0.76, 4.12, 19.23], [4.63, 1.27, 19.23], [2.7, 2.7, 20.21], [5.39, 5.39, 20.21], [4.12, 4.63, 21.19], [1.27, 0.76, 21.19], [1.28, 3.52, 22.13], [4.07, 1.93, 22.21], [2.71, 5.37, 23.27], [0.01, 2.73, 23.08], [4.66, 3.95, 24.11], [0.78, 1.45, 24.02], [3.23, 1.47, 26.0], [1.92, 3.91, 25.45], [0.02, 0.19, 25.93], [2.47, 2.83, 26.82], [0.64, 2.29, 27.16], [3.65, 4.34, 27.29], [0.83, 9.61, 7.39], [4.55, 6.58, 7.39], [2.69, 8.09, 8.36], [5.39, 0.0, 8.38], [4.1, 9.93, 9.3], [1.29, 6.24, 9.3], [1.27, 8.88, 10.32], [4.12, 7.3, 10.32], [2.69, 0.0, 11.29], [5.39, 8.09, 11.28], [4.63, 9.35, 12.27], [0.76, 6.83, 12.27], [3.46, 6.82, 13.29], [1.93, 9.36, 13.29], [5.39, 10.78, 14.27], [2.7, 8.09, 14.27], [1.42, 7.33, 15.25], [3.97, 8.85, 15.25], [3.97, 6.15, 16.26], [1.42, 10.02, 16.26], [5.39, 8.09, 17.24], [2.7, 10.78, 17.24], [1.93, 6.66, 18.22], [3.46, 9.51, 18.22], [0.76, 9.51, 19.23], [4.63, 6.66, 19.23], [2.7, 8.09, 20.21], [5.39, 10.78, 20.21], [4.12, 10.02, 21.19], [1.27, 6.15, 21.19], [1.26, 8.87, 22.19], [4.11, 7.32, 22.22], [2.66, 10.75, 23.18], [5.39, 8.09, 23.18], [4.64, 9.43, 24.1], [0.84, 6.84, 24.1], [3.75, 6.96, 25.2], [1.91, 9.42, 25.41], [0.05, 5.34, 26.06], [2.89, 8.16, 26.21], [1.64, 6.93, 26.85], [4.22, 9.23, 27.0], [2.14, 6.69, 40.49], [0.77, 1.3, 40.49], [2.21, -0.05, 40.51], [0.7, 8.04, 40.5], [0.7, 5.34, 40.51], [2.21, 2.64, 40.51], [5.01, 6.69, 39.2], [3.3, 1.3, 39.2], [1.46, 3.99, 39.32], [1.46, 9.4, 39.32], [5.12, -0.05, 39.17], [3.19, 5.34, 39.17], [5.12, 2.65, 39.17], [3.19, 8.04, 39.17], [0.45, 8.03, 37.74], [2.46, 2.64, 37.75], [0.45, 5.34, 37.75], [2.46, -0.05, 37.74], [4.16, 3.99, 37.64], [4.15, 9.39, 37.64], [0.62, 1.3, 37.67], [2.29, 6.69, 37.67], [5.06, 6.69, 36.22], [3.24, 1.3, 36.22], [5.01, -0.06, 36.24], [3.29, 8.04, 36.24], [3.29, 5.34, 36.24], [5.02, 2.65, 36.24], [2.34, 6.69, 34.8], [0.58, 1.3, 34.8], [4.15, 3.99, 34.74], [4.15, 9.39, 34.74], [2.39, -0.07, 34.72], [0.52, 5.32, 34.72], [2.39, 2.66, 34.72], [0.52, 8.06, 34.73], [3.19, 8.06, 33.32], [5.11, 2.67, 33.33], [3.19, 5.32, 33.33], [5.11, -0.08, 33.33], [1.46, 3.99, 33.24], [1.46, 9.39, 33.3], [3.31, 1.28, 33.26], [4.99, 6.7, 33.26], [2.33, 6.72, 31.83], [0.57, 1.28, 31.85], [2.31, -0.1, 31.85], [0.61, 8.08, 31.85], [0.57, 5.39, 31.82], [2.37, 2.59, 31.82], [4.96, 6.7, 30.4], [3.36, 1.3, 30.37], [1.5, 3.98, 30.45], [1.46, 9.39, 30.21], [5.13, -0.02, 30.28], [3.16, 5.4, 30.23], [5.18, 2.63, 30.24], [3.19, 8.03, 30.26], [0.4, 8.05, 29.01], [2.51, 2.72, 28.92], [0.43, 5.26, 28.94], [2.47, 10.71, 29.0], [4.2, 4.08, 29.14], [4.19, 9.34, 28.99], [0.9, 1.23, 28.93], [2.01, 6.87, 28.81]], "largest_force_eV_per_A": 0.075}, "run_times": ["structure search with the learned potential PET-MAD and D3 (150 atoms): 376 s on 16 vCPUs (Intel Xeon).", "r²SCAN+rVV10 potentials and edges of a bulk crystal in our DFT code (12 atoms): 10 s on 16 vCPUs (Intel Xeon).", "HSE06 band edges of a bulk crystal in our DFT code (12 atoms): 11 s on 16 vCPUs (AMD EPYC).", "r²SCAN+rVV10 relaxation of a slab in our DFT code, 7 runs (66 to 150 atoms): 62 to 1,446 s each on 16 vCPUs (AMD EPYC, Intel Xeon).", "r²SCAN+rVV10 single point of a slab in our DFT code, 7 runs (66 to 150 atoms): 41 to 1,362 s each on 16 vCPUs (AMD EPYC, Intel Xeon)."]}